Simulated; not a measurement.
{"subject": "Diffusion of Cl in place of Al, with one Al vacancy, along the Σ5 (310)[001] symmetric tilt boundary of IrAl (CsCl type)", "series": ["Vacancies, alone or with a guest, diffusing along the Σ5 (310)[001] symmetric tilt boundary of IrAl (CsCl type), in which the moving element changes", "Diffusion of Cl in place of Al, with one Al vacancy, along grain boundaries of IrAl (CsCl type), in which the boundary changes"], "method": "Plane-wave PAW r²SCAN, at a cutoff of 570 eV, with no spin–orbit coupling, zero-point energy, tunnelling or entropy. The periodic cell has 156 sites and one defect, 9.0 Å from its images. Its size is fixed, as are the atoms at its second boundary, 12.8 Å away. The perfect crystal's cell has 128 sites, and meshes that are about as dense. The perfect crystal's lowest form was also relaxed in r²SCAN in a cell of 432 sites. That changes its lowest energy by -0.37 eV in r²SCAN, and the segregation energies count from there. PBEsol and RPBE take r²SCAN's change. The perfect crystal's barriers are still the smaller cell's. A learned potential proposed the defect's forms and the hops between them, some of several atoms at once, within about 4.5 Å of the boundary. An optimiser of ours then relaxed on r²SCAN's forces the forms that might be lowest, and the forms and saddles of the lowest routes, aiming at 0.03 eV/Å, on 4 k-points and with a Gaussian smearing of 0.25 eV. Those runs had no spin. It passed by those of the host's hops that the potential, corrected by the case's DFT results, put about 0.3 eV or more under their route's top. For some lesser hop it found only a path that stays under the route's top, and no saddle. Hops in which atoms pass from site to site in a ring round the cell, or that take an antisite about half its width from the rest of the defect, were left out. Each relaxed hop was traced from end to end, in steps that move no atom by more than about 1 Å, so a short one may have no points but its ends and its top. No frequencies were calculated. Each energy is a single point on 26 k-points, with a search for lower electronic states, extrapolated from a smearing of 0.15 eV. There the program solves a few k-points and interpolates to the rest, and the search's trials take a coarser mesh. The other methods are such single points on r²SCAN's deciding structures, on 26 k-points, scaled to their own volume of IrAl: PBEsol (390 eV, lengths × 0.9984) and RPBE (390 eV, lengths × 1.0128). Lengths, charges and moments are r²SCAN's. A route is a chain of hops that carries Cl on without end, at least partly along the named direction, and its migration barrier is its highest point over that defect's lowest form. A guest and its vacancy or extra atom travel together, within about half the cell's width, so routes on which they part are left out. Of the host's atoms only Al was sent from site to site, so forms and routes with antisites weren't sought, though any that turned up count. They could raise or lower the barrier. Each migration barrier counts from the lowest state in its own cell, so where the boundary binds the mover it can have a higher one than the crystal and still carry more.", "known_errors": "In random cases without a gap, a second search, twice as hard and on another potential, changed the easiest direction's value by 0.03 eV on average (2% of the mean value), and by over 0.1 eV in 4 of 32, and the other direction's by 0.02 eV on average (1% of the mean value), and by over 0.1 eV in 3 of 32. In tests, mostly of metals' grain boundaries, a new search in a cell of about twice the area changed the easiest direction's value by 0.15 eV on average (8% of the mean value), and by over 0.1 eV in 7 of 12, and the other direction's by 0.13 eV on average (6% of the mean value), and by over 0.1 eV in 3 of 11. One ordered boundary or interface at 0 K isn't a real one, which is more disordered and has many routes. Perfect IrAl is barely stable against vacancies, and in r²SCAN slightly unstable. ", "lab_check": "Too few measurements could be compared to pass or fail our migration barriers in conducting compounds. The mean error of r²SCAN was 1.56 eV for 3 loosely measured activation energies of guests in films of TiN (205% of their size, with all of ours too high). Such measurements disagree widely, and a film may have open gaps between its grains.", "clean_boundary": {"method": "r²SCAN", "crystal": "CsCl type", "sigma": 5, "disorientation_deg": 36.87, "energy_J_m2": 1.369, "excess_volume_A": 0.5, "work_of_separation_J_m2": 3.67, "roomiest_hole_radius_A": 2.25, "roomiest_hole_radius_in_the_bulk_A": 1.67, "repeat_in_coincidence_cells": 1, "found_by": "A search of 1,011 trials on interatomic potentials, ranked by the learned PET-MAD, varied the grains' slide, the boundary's number of atoms and its repeat, at the crystal's composition. r²SCAN relaxed the lowest candidates, and this is the lowest of those that ended soundly, or the simplest that ties with it."}, "doubts": ["Some of these results are doubtful; see the notes after them."], "in_the_perfect_crystal": [{"defect": "Cl in place of Al, with one Al vacancy", "searched": {"PET-MAD": {"starts": 22, "forms": 6, "paths": 10}, "r²SCAN": {"forms": 3, "paths": 3}}, "forms": [{"form": "A", "Cl": {"neighbours_A": {"Ir": [2.32, 2.32, 2.36, 2.37]}, "next_atom_beyond_those_A": 3.06, "Voronoi_volume_A3": 17.0, "from_the_nearest_Al_site_A": 1.06, "Bader_charge_e": -0.44}, "emptiest_Al_site_before_it_was_emptied": {"neighbours_A": {"Ir": [2.59, 2.59, 2.59, 2.59, 2.59, 2.59, 2.59, 2.59], "Al": [2.99, 2.99, 2.99, 2.99, 2.99, 2.99]}, "next_atom_beyond_those_A": 4.23, "Voronoi_volume_A3": 13.4}, "nearest_atom_to_that_site_now_A": 1.94, "Cl_to_that_A": 1.94, "over_the_lowest_form_eV": {"r²SCAN": 0.0}}, {"form": "B", "Cl": {"neighbours_A": {"Ir": [2.32, 2.32, 2.37, 2.37]}, "next_atom_beyond_those_A": 3.07, "Voronoi_volume_A3": 17.0, "from_the_nearest_Al_site_A": 1.06, "Bader_charge_e": -0.44}, "emptiest_Al_site_before_it_was_emptied": {"neighbours_A": {"Ir": [2.59, 2.59, 2.59, 2.59, 2.59, 2.59, 2.59, 2.59], "Al": [2.99, 2.99, 2.99, 2.99, 2.99, 2.99]}, "next_atom_beyond_those_A": 4.23, "Voronoi_volume_A3": 13.4}, "nearest_atom_to_that_site_now_A": 1.93, "Cl_to_that_A": 1.93, "over_the_lowest_form_eV": {"r²SCAN": 0.0}}, {"form": "C", "Cl": {"neighbours_A": {"Ir": [2.63, 2.63, 2.68, 2.69, 2.71, 2.72, 2.75, 2.76], "Al": [2.94, 2.94, 2.95, 2.96, 3.02, 3.03]}, "next_atom_beyond_those_A": 4.17, "Voronoi_volume_A3": 14.5, "from_the_nearest_Al_site_A": 0.07, "Bader_charge_e": -0.47}, "emptiest_Al_site_before_it_was_emptied": {"neighbours_A": {"Ir": [2.59, 2.59, 2.59, 2.59, 2.59, 2.59, 2.59, 2.59], "Al": [2.99, 2.99, 2.99, 2.99, 2.99, 2.99]}, "next_atom_beyond_those_A": 4.23, "Voronoi_volume_A3": 13.4}, "nearest_atom_to_that_site_now_A": 2.53, "Cl_to_that_A": 4.16, "over_the_lowest_form_eV": {"r²SCAN": 0.98}}], "main_hops": [{"hop": 1, "between_forms": ["C", "B"], "atoms_that_move_A": [["Al", 2.98], ["Cl", 1.87]], "Cl_at_the_top": {"neighbours_A": {"Ir": [2.33, 2.33, 2.52, 2.53], "Al": [2.4]}, "next_atom_beyond_those_A": 2.86, "Voronoi_volume_A3": 14.6, "Bader_charge_e": -0.55}, "top_over_its_two_ends_eV": {"r²SCAN": [1.49, 2.47]}, "top_over_the_lowest_form_eV": {"r²SCAN": 2.47}}], "lowest_route_in_any_direction": {"hops_in_a_repeat": 5, "repeat_A": 2.99, "highest_hop": 1, "migration_barrier_eV": {"r²SCAN": 2.47, "PBEsol": 2.31, "RPBE": 2.16}}}], "at_the_boundary": [{"defect": "Cl in place of Al, with one Al vacancy", "searched": {"PET-MAD": {"starts": 91, "forms": 92, "paths": 149}, "r²SCAN": {"forms": 24, "paths": 18, "further_tops_looked_at": 9}}, "forms": [{"form": "A", "Cl": {"height_A": 0.87, "neighbours_A": {"Ir": [2.39, 2.44, 2.55], "Al": [2.48, 2.48]}, "next_atom_beyond_those_A": 3.32, "Voronoi_volume_A3": 17.7, "from_the_nearest_Al_site_A": 1.56, "Bader_charge_e": -0.71}, "emptiest_Al_site_before_it_was_emptied": {"height_A": 1.3, "neighbours_A": {"Ir": [2.52, 2.52, 2.55, 2.55, 2.64, 2.64], "Al": [2.6, 2.88, 2.92, 2.99, 2.99, 3.11]}, "next_atom_beyond_those_A": 3.96, "Voronoi_volume_A3": 14.5}, "nearest_atom_to_that_site_now_A": 1.56, "Cl_to_that_A": 1.56, "over_the_lowest_form_eV": {"r²SCAN": 0.0}}, {"form": "B", "Cl": {"height_A": 0.76, "neighbours_A": {"Al": [2.24, 2.31], "Ir": [2.32, 2.34]}, "next_atom_beyond_those_A": 3.21, "Voronoi_volume_A3": 16.4, "from_the_nearest_Al_site_A": 1.31}, "emptiest_Al_site_before_it_was_emptied": {"height_A": 1.3, "neighbours_A": {"Ir": [2.52, 2.52, 2.55, 2.55, 2.64, 2.64], "Al": [2.6, 2.88, 2.92, 2.99, 2.99, 3.11]}, "next_atom_beyond_those_A": 3.96, "Voronoi_volume_A3": 14.5}, "nearest_atom_to_that_site_now_A": 2.27, "Cl_to_that_A": 3.86, "over_the_lowest_form_eV": {"r²SCAN": 1.16}}, {"form": "C", "Cl": {"height_A": 0.47, "neighbours_A": {"Al": [2.25], "Ir": [2.45, 2.45]}, "next_atom_beyond_those_A": 3.19, "Voronoi_volume_A3": 20.2, "from_the_nearest_Al_site_A": 1.31}, "emptiest_Al_site_before_it_was_emptied": {"height_A": 1.3, "neighbours_A": {"Ir": [2.52, 2.52, 2.55, 2.55, 2.64, 2.64], "Al": [2.6, 2.88, 2.92, 2.99, 2.99, 3.11]}, "next_atom_beyond_those_A": 3.96, "Voronoi_volume_A3": 14.5}, "nearest_atom_to_that_site_now_A": 2.04, "Cl_to_that_A": 2.04, "over_the_lowest_form_eV": {"r²SCAN": 1.21}}, {"form": "D", "Cl": {"height_A": 0.95, "neighbours_A": {"Ir": [2.29, 2.4]}, "next_atom_beyond_those_A": 2.69, "Voronoi_volume_A3": 18.7, "from_the_nearest_Al_site_A": 1.81, "Bader_charge_e": -0.46}, "antisites": ["Ir on Al, 3.0 Å from the empty site"], "atoms_between_sites": ["Cl"], "element_of_the_empty_site": "Al", "emptiest_Al_site_before_it_was_emptied": {"height_A": 1.96, "neighbours_A": {"Ir": [2.53, 2.53, 2.66, 2.66, 2.7, 2.7, 2.72, 2.72], "Al": [2.92, 2.99, 2.99, 3.02, 3.18]}, "next_atom_beyond_those_A": 3.91, "Voronoi_volume_A3": 14.6}, "nearest_atom_to_that_site_now_A": 0.2, "Cl_to_that_A": 2.5, "host_atoms_well_off_their_sites": 1, "over_the_lowest_form_eV": {"r²SCAN": 2.9}}, {"form": "E", "Cl": {"height_A": 0.55, "neighbours_A": {"Ir": [2.36, 2.52, 2.54], "Al": [2.69, 2.77]}, "next_atom_beyond_those_A": 3.06, "Voronoi_volume_A3": 19.0, "from_the_nearest_Al_site_A": 1.14, "Bader_charge_e": -0.54}, "antisites": ["Ir on Al, 2.5 Å from the empty site"], "atoms_between_sites": ["Cl"], "element_of_the_empty_site": "Ir", "emptiest_Al_site_before_it_was_emptied": {"height_A": 1.96, "neighbours_A": {"Ir": [2.53, 2.53, 2.66, 2.66, 2.7, 2.7, 2.72, 2.72], "Al": [2.92, 2.99, 2.99, 3.02, 3.18]}, "next_atom_beyond_those_A": 3.91, "Voronoi_volume_A3": 14.6}, "nearest_atom_to_that_site_now_A": 0.34, "Cl_to_that_A": 4.08, "host_atoms_well_off_their_sites": 1, "over_the_lowest_form_eV": {"r²SCAN": 2.93}}, {"form": "F", "Cl": {"height_A": 1.17, "neighbours_A": {"Al": [2.38, 2.72, 2.84, 2.99], "Ir": [2.42, 2.54, 2.58, 3.1]}, "next_atom_beyond_those_A": 3.44, "Voronoi_volume_A3": 17.2, "from_the_nearest_Al_site_A": 2.01, "Bader_charge_e": -0.68}, "antisites": ["Ir on Al, 4.3 Å from the empty site"], "atoms_between_sites": ["Cl"], "element_of_the_empty_site": "Al", "emptiest_Al_site_before_it_was_emptied": {"height_A": 1.96, "neighbours_A": {"Ir": [2.53, 2.53, 2.66, 2.66, 2.7, 2.7, 2.72, 2.72], "Al": [2.92, 2.99, 2.99, 3.02, 3.18]}, "next_atom_beyond_those_A": 3.91, "Voronoi_volume_A3": 14.6}, "nearest_atom_to_that_site_now_A": 0.26, "Cl_to_that_A": 3.3, "host_atoms_well_off_their_sites": 1, "over_the_lowest_form_eV": {"r²SCAN": 3.59}}], "main_hops": [{"hop": 1, "between_forms": ["C", "B"], "atoms_that_move_A": [["Al", 2.82]], "Al_at_the_top": {"height_A": 0.97, "neighbours_A": {"Ir": [2.37, 2.41, 2.44], "Al": [2.57], "Cl": [2.61]}, "next_atom_beyond_those_A": 3.14, "Voronoi_volume_A3": 17.2}, "top_over_its_two_ends_eV": {"r²SCAN": [0.91, 0.96]}, "top_over_the_lowest_form_eV": {"r²SCAN": 2.12}}, {"hop": 2, "between_forms": ["F", "D"], "atoms_that_move_A": [["Al", 3.01], ["Cl", 1.31]], "Cl_at_the_top": {"height_A": 0.69, "neighbours_A": {"Al": [2.2], "Ir": [2.29, 2.31, 2.46]}, "next_atom_beyond_those_A": 3.2, "Voronoi_volume_A3": 16.2, "Bader_charge_e": -0.68}, "top_over_its_two_ends_eV": {"r²SCAN": [1.56, 2.24]}, "top_over_the_lowest_form_eV": {"r²SCAN": 5.14}}, {"hop": 3, "between_forms": ["E", "F"], "atoms_that_move_A": [["Al", 3.48], ["Cl", 0.91]], "Cl_at_the_top": {"height_A": 0.83, "neighbours_A": {"Ir": [2.29, 2.3], "Al": [2.32, 2.44]}, "next_atom_beyond_those_A": 2.78, "Voronoi_volume_A3": 15.1, "Bader_charge_e": -0.82}, "top_over_its_two_ends_eV": {"r²SCAN": [2.34, 1.68]}, "top_over_the_lowest_form_eV": {"r²SCAN": 5.27}}], "lowest_route_along_[001]": {"hops_in_a_repeat": 6, "repeat_A": {"[001]": 2.99, "[1-30]": 0.0}, "highest_hop": 1, "migration_barrier_eV": {"r²SCAN": 2.12, "PBEsol": 2.14, "RPBE": 1.81}}, "lowest_route_along_[1-30]": {"hops_in_a_repeat": 19, "repeat_A": {"[001]": 0.0, "[1-30]": 9.47}, "highest_hop": 3, "migration_barrier_eV": {"r²SCAN": 5.27, "PBEsol": 5.01, "RPBE": 4.63}}}], "result": {"in the perfect crystal": {"migration_barrier_eV": {"r²SCAN": 2.47, "PBEsol": 2.31, "RPBE": 2.16}}, "along [001]": {"migration_barrier_eV": {"r²SCAN": 2.12, "PBEsol": 2.14, "RPBE": 1.81}}, "along [1-30]": {"migration_barrier_eV": {"r²SCAN": 5.27, "PBEsol": 5.01, "RPBE": 4.63}}, "segregation_energy_eV_negative_if_bound": {"r²SCAN": -2.31, "PBEsol": -2.25, "RPBE": -2.03}, "easiest_direction_less_the_perfect_crystal_eV": {"r²SCAN": -0.35, "PBEsol": -0.18, "RPBE": -0.35}, "with_the_segregation_energy_counted": {"about": "That difference plus the segregation energy is the change in the activation energy of the flux that this defect carries, while it's dilute and in equilibrium with the perfect crystal. A strongly bound one soon fills its sites, and then gains less. Another defect may carry more.", "easiest_direction_less_the_perfect_crystal_eV": {"r²SCAN": -2.66, "PBEsol": -2.42, "RPBE": -2.38}, "agreement": "The methods agree on the sign. In r²SCAN, PBEsol and RPBE that flux has a lower activation energy along the boundary. They span 0.28 eV, or 11% of the largest."}, "log10_rates": {"about": "The common logarithm of (kT/h) exp(−E/kT), per second, with that migration barrier as E. The prefactor is assumed, and entropies and correlation are left out, so it may be off by a few powers of ten. It's for a defect that is already there.", "at_100_C": {"easiest direction": {"r²SCAN": -15.7, "PBEsol": -16.0, "RPBE": -11.6, "spread": 4.4}, "perfect crystal": {"r²SCAN": -20.5, "PBEsol": -18.3, "RPBE": -16.3, "spread": 4.2}}, "at_400_C": {"easiest direction": {"r²SCAN": -2.7, "PBEsol": -2.9, "RPBE": -0.4, "spread": 2.5}, "perfect crystal": {"r²SCAN": -5.3, "PBEsol": -4.1, "RPBE": -3.0, "spread": 2.3}}}}, "structures": {"of": "Cl in place of Al, with one Al vacancy, at the boundary, relaxed in r²SCAN", "cell_A": [[8.9808, 0.0, 0.0], [0.0, 9.4666, 0.0], [0.0, 0.0, 25.6128]], "boundary_at_z_A": 12.81, "symbols": "Ir Ir Ir Ir Ir Ir Ir Ir Ir Al Al Al Al Al Al Al Al Al Al Al Al Al Al Al Ir Ir Ir Ir Ir Ir Ir Ir Ir Ir Ir Ir Ir Ir Ir Ir Ir Ir Ir Ir Ir Ir Ir Ir Ir Ir Ir Ir Ir Ir Ir Ir Ir Ir Ir Ir Ir Ir Ir Ir Ir Ir Ir Ir Ir Ir Ir Ir Ir Ir Ir Ir Ir Ir Ir Ir Ir Ir Ir Ir Ir Ir Ir Ir Ir Ir Ir Ir Ir Al Al Al Al Al Al Al Al Al Al Al Al Al Al Al Al Al Al Al Al Al Al Al Al Al Al Al Al Al Al Al Al Al Al Al Al Al Al Al Al Al Al Al Al Al Al Al Al Al Al Al Al Al Al Al Al Al Al Al Al Al Cl", "lowest_form_A": [[0.0, 9.08, 0.0], [0.0, 6.04, 1.29], [0.0, 6.04, 24.32], [2.99, 9.08, 0.0], [2.99, 6.04, 1.29], [2.99, 6.04, 24.32], [5.99, 9.08, 0.0], [5.99, 6.04, 1.29], [5.99, 6.04, 24.32], [1.5, 4.19, 0.0], [1.5, 1.36, 1.3], [1.5, 7.98, 1.96], [1.5, 7.98, 23.66], [1.5, 1.36, 24.31], [4.49, 4.19, 0.0], [4.49, 1.36, 1.3], [4.49, 7.98, 1.96], [4.49, 7.98, 23.66], [4.49, 1.36, 24.31], [7.48, 4.19, 0.0], [7.48, 1.36, 1.3], [7.48, 7.98, 1.96], [7.48, 7.98, 23.66], [7.48, 1.36, 24.31], [0.0, 3.26, 2.1], [0.0, 0.38, 3.09], [0.0, 7.08, 4.05], [0.0, 4.22, 5.0], [-0.0, 1.38, 5.92], [-0.0, 8.03, 6.91], [-0.0, 5.19, 7.81], [0.0, 2.35, 8.76], [0.03, 9.02, 9.76], [-0.01, 6.13, 10.74], [-0.01, 3.34, 11.52], [-0.02, 0.62, 12.9], [-0.0, 3.46, 14.1], [0.02, 6.29, 14.8], [0.01, 9.1, 15.87], [-0.0, 2.44, 16.86], [0.0, 5.28, 17.77], [0.0, 8.09, 18.68], [0.0, 1.44, 19.69], [0.0, 4.28, 20.61], [0.0, 7.11, 21.55], [0.0, 0.41, 22.52], [0.0, 3.27, 23.52], [2.99, 3.26, 2.11], [2.99, 0.38, 3.08], [2.99, 7.08, 4.05], [2.99, 4.22, 5.0], [2.99, 1.38, 5.91], [3.0, 8.02, 6.9], [3.0, 5.19, 7.81], [3.0, 2.33, 8.76], [3.0, 8.96, 9.67], [3.0, 6.06, 10.62], [3.0, 3.31, 11.5], [3.0, 0.9, 13.02], [2.99, 3.47, 14.11], [3.0, 6.31, 14.79], [3.0, 9.1, 15.82], [3.0, 2.44, 16.86], [3.0, 5.28, 17.78], [2.99, 8.09, 18.68], [2.99, 1.44, 19.7], [2.99, 4.27, 20.61], [2.99, 7.12, 21.55], [2.99, 0.41, 22.52], [2.99, 3.27, 23.52], [5.99, 3.26, 2.1], [5.99, 0.38, 3.09], [5.99, 7.08, 4.05], [5.99, 4.22, 5.0], [5.99, 1.38, 5.92], [5.99, 8.03, 6.91], [5.99, 5.19, 7.81], [5.99, 2.35, 8.76], [5.96, 9.01, 9.76], [6.0, 6.13, 10.74], [6.0, 3.34, 11.52], [6.0, 0.62, 12.9], [6.0, 3.46, 14.1], [5.98, 6.29, 14.8], [5.98, 9.1, 15.87], [5.99, 2.44, 16.86], [5.99, 5.28, 17.77], [5.98, 8.09, 18.68], [5.99, 1.44, 19.69], [5.99, 4.28, 20.61], [5.99, 7.11, 21.55], [5.99, 0.41, 22.52], [5.99, 3.27, 23.52], [1.5, 5.17, 3.09], [1.49, 2.34, 4.01], [1.5, 8.94, 5.0], [1.5, 6.14, 5.93], [1.5, 3.28, 6.91], [1.5, 0.46, 7.86], [1.45, 7.08, 8.87], [1.48, 4.24, 9.74], [1.48, 1.38, 10.84], [1.5, 5.2, 12.75], [1.44, 8.24, 13.86], [1.46, 1.56, 14.87], [1.5, 4.39, 15.85], [1.51, 7.16, 16.72], [1.51, 0.55, 17.75], [1.5, 3.36, 18.72], [1.5, 6.2, 19.68], [1.5, 8.98, 20.6], [1.5, 2.38, 21.61], [1.5, 5.2, 22.52], [4.49, 5.17, 3.09], [4.49, 2.34, 4.01], [4.49, 8.94, 5.0], [4.49, 6.14, 5.93], [4.49, 3.28, 6.91], [4.49, 0.46, 7.86], [4.54, 7.08, 8.87], [4.51, 4.24, 9.74], [4.51, 1.38, 10.84], [4.49, 5.2, 12.75], [4.55, 8.24, 13.87], [4.53, 1.56, 14.87], [4.48, 4.39, 15.85], [4.48, 7.16, 16.72], [4.48, 0.55, 17.75], [4.49, 3.36, 18.72], [4.49, 6.2, 19.68], [4.49, 8.98, 20.6], [4.49, 2.38, 21.61], [4.49, 5.2, 22.52], [7.48, 5.17, 3.09], [7.48, 2.34, 4.01], [7.48, 8.94, 5.0], [7.48, 6.14, 5.93], [7.48, 3.27, 6.91], [7.48, 0.45, 7.91], [7.49, 7.08, 8.86], [7.49, 4.3, 9.76], [7.48, 1.42, 10.82], [7.49, 8.12, 11.5], [7.49, 5.27, 12.76], [7.48, 8.24, 14.06], [7.49, 1.55, 14.81], [7.48, 4.38, 15.86], [7.48, 7.15, 16.74], [7.48, 0.55, 17.76], [7.48, 3.36, 18.72], [7.48, 6.2, 19.67], [7.48, 8.98, 20.6], [7.48, 2.38, 21.61], [7.48, 5.2, 22.52], [3.0, 8.06, 11.94]], "top_of_the_easiest_route_A": [[0.0, 9.08, 0.0], [0.0, 6.04, 1.29], [0.0, 6.04, 24.32], [2.99, 9.08, 0.0], [2.99, 6.04, 1.29], [2.99, 6.04, 24.32], [5.99, 9.08, 0.0], [5.99, 6.04, 1.29], [5.99, 6.04, 24.32], [1.5, 4.19, 0.0], [1.5, 1.36, 1.3], [1.5, 7.98, 1.96], [1.5, 7.98, 23.66], [1.5, 1.36, 24.31], [4.49, 4.19, 0.0], [4.49, 1.36, 1.3], [4.49, 7.98, 1.96], [4.49, 7.98, 23.66], [4.49, 1.36, 24.31], [7.48, 4.19, 0.0], [7.48, 1.36, 1.3], [7.48, 7.98, 1.96], [7.48, 7.98, 23.66], [7.48, 1.36, 24.31], [-0.0, 3.27, 2.1], [-0.0, 0.42, 3.08], [-0.0, 7.12, 4.04], [-0.01, 4.28, 5.01], [-0.01, 1.46, 5.91], [-0.01, 8.11, 6.89], [-0.01, 5.3, 7.82], [-0.01, 2.46, 8.76], [-0.02, 9.13, 9.73], [-0.08, 6.31, 10.65], [-0.01, 3.48, 11.52], [-0.1, 0.72, 12.72], [-0.03, 3.26, 14.15], [-0.03, 6.01, 15.02], [0.03, 8.99, 15.95], [0.01, 2.31, 16.87], [0.01, 5.17, 17.83], [0.01, 8.0, 18.72], [0.01, 1.37, 19.71], [0.01, 4.21, 20.63], [0.0, 7.07, 21.57], [0.0, 0.38, 22.53], [0.0, 3.25, 23.52], [2.99, 3.28, 2.1], [2.99, 0.42, 3.08], [2.99, 7.12, 4.04], [2.99, 4.28, 5.01], [2.98, 1.46, 5.91], [2.98, 8.11, 6.88], [2.99, 5.29, 7.81], [2.98, 2.46, 8.76], [2.98, 9.12, 9.7], [3.04, 6.27, 10.56], [2.98, 3.48, 11.51], [3.05, 0.65, 12.78], [3.03, 3.3, 14.13], [3.06, 6.1, 14.94], [3.0, 8.98, 15.87], [3.01, 2.32, 16.86], [3.0, 5.18, 17.82], [3.0, 8.01, 18.71], [3.01, 1.37, 19.71], [3.0, 4.21, 20.62], [3.0, 7.07, 21.57], [3.0, 0.38, 22.53], [2.99, 3.25, 23.52], [5.98, 3.27, 2.09], [5.98, 0.41, 3.08], [5.98, 7.12, 4.05], [5.98, 4.28, 5.0], [5.98, 1.45, 5.91], [5.98, 8.12, 6.9], [5.98, 5.28, 7.81], [5.98, 2.44, 8.75], [5.97, 9.14, 9.71], [5.97, 6.29, 10.78], [5.98, 3.46, 11.51], [5.95, 0.6, 12.73], [6.0, 3.33, 14.1], [6.0, 6.14, 14.88], [6.02, 8.98, 15.85], [6.0, 2.32, 16.86], [6.0, 5.18, 17.81], [6.0, 8.01, 18.71], [5.99, 1.36, 19.7], [5.99, 4.21, 20.62], [5.99, 7.07, 21.56], [5.99, 0.38, 22.53], [5.99, 3.25, 23.52], [1.49, 5.2, 3.1], [1.49, 2.39, 4.0], [1.49, 8.99, 4.99], [1.49, 6.21, 5.93], [1.49, 3.37, 6.9], [1.48, 0.56, 7.85], [1.47, 7.23, 8.83], [1.48, 4.36, 9.74], [1.5, 1.46, 10.86], [1.46, 4.95, 13.09], [4.45, 8.26, 11.5], [1.5, 1.32, 14.74], [1.53, 4.2, 15.9], [1.52, 7.06, 16.73], [1.53, 0.45, 17.78], [1.5, 3.26, 18.72], [1.5, 6.12, 19.69], [1.5, 8.92, 20.62], [1.5, 2.33, 21.61], [1.5, 5.16, 22.53], [4.49, 5.2, 3.09], [4.49, 2.39, 4.0], [4.49, 9.0, 4.99], [4.49, 6.21, 5.92], [4.48, 3.36, 6.9], [4.45, 0.56, 7.85], [4.51, 7.19, 8.8], [4.49, 4.36, 9.74], [4.46, 1.55, 10.82], [4.52, 5.21, 12.85], [4.5, 8.09, 14.08], [4.51, 1.38, 14.8], [4.52, 4.27, 15.88], [4.51, 7.06, 16.78], [4.5, 0.42, 17.72], [4.5, 3.26, 18.71], [4.5, 6.12, 19.69], [4.5, 8.93, 20.61], [4.5, 2.34, 21.61], [4.49, 5.16, 22.53], [7.48, 5.2, 3.09], [7.48, 2.39, 4.0], [7.48, 9.0, 4.99], [7.48, 6.21, 5.92], [7.48, 3.36, 6.9], [7.5, 0.56, 7.85], [7.46, 7.19, 8.83], [7.47, 4.39, 9.75], [7.47, 1.56, 10.78], [7.4, 8.28, 11.55], [7.49, 5.24, 12.86], [8.64, 8.01, 13.78], [7.46, 1.33, 14.78], [7.46, 4.21, 15.92], [7.48, 7.07, 16.76], [7.49, 0.44, 17.77], [7.5, 3.26, 18.72], [7.49, 6.12, 19.69], [7.49, 8.92, 20.62], [7.49, 2.33, 21.61], [7.49, 5.16, 22.53], [1.62, 7.08, 12.32]]}, "notes_on_the_results": {"doubts": ["For Cl in place of Al, with one Al vacancy, at the boundary: its route along [1-30] passes a form with an atom on another element's site, and such routes weren't sought systematically."]}, "run_times": ["search for forms and paths on the learned potential PET-MAD, 2 runs (155 atoms): 41 to 1,567 s each on 16 vCPUs (AMD EPYC 9755, Intel Xeon).", "r²SCAN relaxations of forms, paths and saddles in the DFT code, 32 runs (127 to 155 atoms): 205 to 6,751 s each on 8 vCPUs (AMD EPYC, Intel Xeon).", "search for forms and paths on the learned potential PET-MAD, 13 runs (127 to 155 atoms): 2 to 335 s each on 8 vCPUs (AMD EPYC, AMD EPYC 9755, Intel Xeon).", "r²SCAN relaxations of forms, paths and saddles in the DFT code, 22 runs (155 atoms): 13 to 48 s each on one H100.", "force constants on the learned potential PET-MAD, from which DFT's optimiser starts, 21 runs (155 atoms): 47 to 87 s each on 8 vCPUs (AMD EPYC 9755).", "r²SCAN single point, with a search for lower electronic states, in the DFT code, 6 runs (128 to 156 atoms): 322 to 2,262 s each on 16 vCPUs (AMD EPYC, Intel Xeon).", "r²SCAN single point, with a search for lower electronic states, in the DFT code, 12 runs (127 to 432 atoms): 36 to 101 s each on one H100.", "PBEsol stresses of the perfect crystal, for its lattice, in the DFT code (2 atoms): 8 s on 16 vCPUs (AMD EPYC).", "PBEsol single point, with a search for lower electronic states, in the DFT code, 6 runs (127 to 155 atoms): 19 to 31 s each on one H100.", "RPBE stresses of the perfect crystal, for its lattice, in the DFT code (2 atoms): 8 s on 16 vCPUs (AMD EPYC).", "RPBE single point, with a search for lower electronic states, in the DFT code, 6 runs (127 to 155 atoms): 19 to 30 s each on one H100.", "PBEsol single point, with a search for lower electronic states, in the DFT code, 2 runs (128 to 156 atoms): 88 to 321 s each on 16 vCPUs (Intel Xeon).", "RPBE single point, with a search for lower electronic states, in the DFT code, 2 runs (128 to 156 atoms): 63 to 561 s each on 16 vCPUs (AMD EPYC 9755, AMD EPYC 9R45).", "r²SCAN relaxation (127 atoms): 564 s on 8 vCPUs (Intel Xeon).", "r²SCAN relaxation (431 atoms): 40 s on one H100."]}